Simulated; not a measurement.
{"property": "ideal tensile strength", "host": "TiAl", "host_structure": "L1₀", "load": "tension along [0 0 1]", "hydrostatic_pressure_GPa": 8, "series": ["The ideal strength of L1₀ TiAl in tension along [0 0 1], by pressure"], "definition": "The crystal is stretched along [0 0 1], which is z, with its atoms and the other five stresses relaxed. The x axis is along [1 0 0]. The pressure, which is negative in tension, is applied first and kept. Strains are from that state, and stresses are beyond it. The ideal strength is the first peak of the true stress against the engineering strain, along a path that keeps the cell's periodicity and the symmetry that the load leaves. It is an upper bound for a crystal with no defects, and real ones usually fail far below it.", "method": "r²SCAN, PBEsol and RPBE each relaxed the crystal and followed its own path, in VASP 6.6.1 (a patched build), in a cell of 2 atoms with 4,500 k-points and Methfessel–Paxton smearing of 0.2 eV. All values are from plane waves to 600 eV and the PAW datasets Ti_sv_GW and Al. Stresses were corrected for the basis's Pulay stress. An optimiser of ours relaxed whatever the load's symmetry leaves free, until what was left should change the stress by about 1% or 0.02 GPa, though a point, even the peak, can be some 6% high where the crystal is about to give way. The highest point was then nudged, within that symmetry, and relaxed again more tightly. A fall of under 2% or 0.12 GPa isn't counted as a peak. The peak is the highest calculated point, so its strain can be off by half a step, and its stress can be about 2% low. The runs had no spin, and at the highest stress a start from parallel moments found no lower state. r²SCAN's path was tested near its highest stress, and further back if it was unstable there. The test took the phonons by finite displacements (Phonopy), at the 16 wavevectors of a supercell of 32 atoms with 128 k-points, and long waves in every direction from the elastic constants under that stress. It misses instabilities at other wavevectors, and may miss any that has healed by that strain. Wavevectors are in the conventional cell's reciprocal vectors. There is no spin–orbit coupling, zero-point motion or temperature.", "known_errors": "Values of this sort haven't been checked against measurements. In a sample of cases, a finer k-mesh with less smearing moved most peaks by under 1%, but several metals' by up to 7%. Where a curve pauses, the mesh can also decide whether that pause counts as the first peak, and so change the value severalfold. Single points in a second code, our DFT code, on the same structures gave most peak stresses within 2%, and all over 1 GPa within 6%. A metal's first slope is less certain than its peak. ", "peak_stress_GPa": {"r2SCAN": 39.8, "PBEsol": 38.4, "RPBE": 35.1}, "agreement": "The methods span 4.7 GPa, or 12% of their mean size.", "strain_at_the_peak_percent": {"r2SCAN": 40.0, "PBEsol": 40.0, "RPBE": 40.0}, "how_the_path_ends": {"r2SCAN, PBEsol and RPBE": "The stress passes through a smooth peak."}, "earlier_instability": "In r²SCAN the path becomes unstable at about 3.2% strain and 4.55 GPa, which is 11% of its highest stress, by a soft phonon at q = (1, 0, 0.5). Beyond that the crystal would leave this path. It may fail there, or turn into a less symmetric form that carries more, which wasn't followed. If held to the path, it is stable again at a strain of 12.5%.", "unstrained_crystal": {"space_group": "P4/mmm (123)", "conventional_cell_to_which_the_indices_refer": {"r2SCAN": {"a_ang": 3.899, "c_ang": 3.98}, "PBEsol": {"a_ang": 3.878, "c_ang": 3.96}, "RPBE": {"a_ang": 3.938, "c_ang": 4.014}}, "structure_r2SCAN": {"cell_ang": [[1.949, -1.949, 0.0], [1.949, 1.949, 0.0], [0.0, 0.0, 3.98]], "atoms_ang": ["Ti 0.000 0.000 0.000", "Al 1.949 0.000 1.990"]}}, "path_r2SCAN": {"columns": ["strain_percent", "stress_GPa", "enthalpy_meV_per_atom", "volume_change_percent", "strain_along_x_percent", "strain_along_y_percent", "the_Ti–Al_bond_that_stretches_most_ang"], "rows": ["0.0 | 0.0 | 0.0 | 0.0 | 0.0 | 0.0 | 2.786", "1.0 | 1.4 | 0.7 | 0.3 | -0.3 | -0.3 | 2.796", "2.5 | 3.51 | 4.1 | 0.8 | -0.8 | -0.8 | 2.81", "5.0 | 7.07 | 16.3 | 1.6 | -1.6 | -1.6 | 2.836", "7.5 | 10.5 | 36.4 | 2.5 | -2.4 | -2.4 | 2.863", "10.0 | 13.8 | 63.7 | 3.3 | -3.1 | -3.1 | 2.892", "12.5 | 17.2 | 97.9 | 4.4 | -3.7 | -3.7 | 2.922", "15.0 | 20.8 | 139.3 | 5.6 | -4.2 | -4.2 | 2.954", "17.5 | 24.4 | 188.3 | 7.1 | -4.5 | -4.5 | 2.989", "20.0 | 27.8 | 244.3 | 8.6 | -4.9 | -4.9 | 3.024", "22.5 | 30.7 | 306.8 | 10.2 | -5.1 | -5.1 | 3.06", "25.0 | 33.2 | 374.6 | 11.8 | -5.4 | -5.4 | 3.097", "27.5 | 35.3 | 447.0 | 13.6 | -5.6 | -5.6 | 3.134", "30.0 | 37.0 | 523.1 | 15.3 | -5.8 | -5.8 | 3.172", "32.5 | 38.3 | 602.0 | 17.1 | -6.0 | -6.0 | 3.211", "35.0 | 39.1 | 682.8 | 18.8 | -6.2 | -6.2 | 3.25", "37.5 | 39.6 | 764.8 | 20.6 | -6.3 | -6.3 | 3.29", "40.0 | 39.8 | 847.3 | 22.4 | -6.5 | -6.5 | 3.329", "42.5 | 39.7 | 929.5 | 24.1 | -6.7 | -6.7 | 3.37", "45.0 | 39.3 | 1010.9 | 25.8 | -6.8 | -6.8 | 3.41", "47.5 | 38.7 | 1091.0 | 27.6 | -7.0 | -7.0 | 3.45"]}, "tests_of_stability_r2SCAN": {"columns": ["strain_percent", "lowest_phonon", "stiffness_of_the_softest_long_wave_GPa"], "rows": ["2.5 | 1.82 THz at q = (1, 0, 0.5) | 33.1", "5.0 | 2.83i THz at q = (1, 0, 0.5) | 19.6", "7.5 | 3.29i THz at q = (1, 0, 0.5) | 15.1", "12.5 | 2.10 THz at q = (1, 0, 0.5) | 7.3", "17.5 | 3.28 THz at q = (1, 0, 0.5) | 1.4", "20.0 | 3.28 THz at q = (0.5, 0.5, 0) | -3.8", "32.5 | 1.85i THz at q = (0.5, 0.5, 0.5) | -28.1"]}, "path_PBEsol_strain_percent_and_stress_GPa": "0.0 0.01; 1.0 1.21; 2.5 3.08; 5.0 6.35; 7.5 9.54; 10.0 12.8; 12.5 16.5; 15.0 20.3; 17.5 23.9; 20.0 27.2; 22.5 30.0; 25.0 32.5; 27.5 34.4; 30.0 36.0; 32.5 37.2; 35.0 37.9; 37.5 38.3; 40.0 38.4; 42.5 38.3; 45.0 37.9; 47.5 37.3", "path_RPBE_strain_percent_and_stress_GPa": "0.0 0.01; 1.0 1.25; 2.5 3.14; 5.0 6.32; 7.5 9.41; 10.0 12.4; 12.5 15.6; 15.0 19.0; 17.5 22.2; 20.0 25.1; 22.5 27.7; 25.0 29.8; 27.5 31.6; 30.0 33.0; 32.5 34.0; 35.0 34.7; 37.5 35.1; 40.0 35.1; 42.5 35.0; 45.0 34.6; 47.5 34.1", "at_the_highest_stress_r2SCAN": {"space_group": "P4/mmm (123)", "stresses_xx_yy_zz_yz_xz_xy_GPa_tension_positive": [0.01, 0.01, 39.8, 0.0, 0.0, 0.0], "bonds_in_the_cell_with_their_lengths_unstrained_and_here_ang": ["8 Ti–Al: 2.79 to 3.33", "2 Ti–Ti: 2.76 to 2.58", "2 Al–Al: 2.76 to 2.58"], "structure": {"cell_ang": [[1.823, -1.823, 0.0], [1.823, 1.823, 0.0], [0.0, 0.0, 5.573]], "atoms_ang": ["Ti 0.000 0.000 0.000", "Al 1.823 0.000 2.786"]}}, "run_times": ["r²SCAN relaxation of the crystal, in VASP, 2 runs (2 atoms): 117 to 382 s each on 16 vCPUs (AMD EPYC).", "r²SCAN relaxations along the path, in VASP (2 atoms): 844 s on 16 vCPUs (AMD EPYC).", "r²SCAN single point at the peak, and a trial of moments, in VASP (2 atoms): 122 s on 16 vCPUs (Intel Xeon).", "r²SCAN phonons and stiffness of the unstrained crystal, in VASP (32 atoms): 2,165 s on 32 vCPUs (AMD EPYC).", "r²SCAN phonons and stiffness of the strained crystal, in VASP, 7 runs (32 atoms): 1,502 to 2,477 s each on 32 vCPUs (AMD EPYC, Intel Xeon).", "PBEsol relaxation of the crystal, in VASP (2 atoms): 48 s on 16 vCPUs (AMD EPYC).", "PBEsol relaxations along the path, in VASP (2 atoms): 537 s on 16 vCPUs (Intel Xeon).", "RPBE relaxation of the crystal, in VASP (2 atoms): 55 s on 16 vCPUs (AMD EPYC).", "RPBE relaxations along the path, in VASP (2 atoms): 399 s on 16 vCPUs (AMD EPYC)."]}